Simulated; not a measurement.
{"series": "On chlorides, heavier halides and chlorinated surfaces, a metal atom takes 2 SMe₂", "what_changes": "the surface", "about": "These values are gathered from the members' own records, and the series may have further members that aren't given here. A pair of members is compared in the methods that have both. The methods disagree on it if two put it in opposite orders, each by more than any stated margin, and it's otherwise too close to tell if one is within that margin. Signs are counted likewise. A percentage is null where the mean size is within the margin. Agreement between methods doesn't show that they're right.", "quantities": [{"quantity": "the energy to take up the last ligand, in eV"}, {"quantity": "the energy for the atom to leave with its ligands, in eV"}, {"quantity": "the energy of the whole removal from this site, in eV"}, {"quantity": "the energy of the whole removal from the bulk crystal, in eV", "methods_and_checks": ["A model of a step in thermal atomic layer etching. Materials and reagents are varied systematically, so this pair needn't be a known or workable etch. Each value is the energy of its equation's right side less the left, so a large positive one is a very unfavourable step. What isn't in square brackets is a gas. Each gas is the one written molecule, though some would condense or form dimers, as those of Al and Ga do strongly. Plane-wave PAW DFT, with no zero-point terms. Learned potentials proposed the structures, r²SCAN+rVV10 converged them, and any other method is a single point on those. RPBE has no dispersion term, so can put a state that dispersion binds, as it does a large adsorbed molecule, far too high. This sort of step hasn't been checked against measurements on surfaces. With two or more ligands on the atom, one search alone can miss a far lower form. "], "members": [{"member": "CuCl(110)", "note": "[Cu's share of the crystal] + 2 SMe₂ → CuCl(SMe₂)₂. It doesn't depend on the face. Its own record lists a doubt.", "r²SCAN+rVV10": -0.13, "HSE06-D3(BJ)": 0.19, "rev-vdW-DF2": -0.19, "RPBE": -0.43, "ωB97M-V": 0.1}, {"member": "CuCl₂(001)", "note": "[Cu's share of the crystal] + 2 SMe₂ → CuCl₂(SMe₂)₂. It doesn't depend on the face.", "r²SCAN+rVV10": -0.25, "HSE06-D3(BJ)": -0.02, "rev-vdW-DF2": -0.35, "RPBE": -0.62}, {"member": "LaCl₃(10-10)", "note": "[La's share of the crystal] + 2 SMe₂ → LaCl₃(SMe₂)₂. It doesn't depend on the face.", "r²SCAN+rVV10": 1.48, "HSE06-D3(BJ)": 1.6, "rev-vdW-DF2": 1.3, "RPBE": 0.27, "ωB97M-V": 1.77}, {"member": "MgCl₂(10-14)", "note": "[Mg's share of the crystal] + 2 SMe₂ → MgCl₂(SMe₂)₂. It doesn't depend on the face.", "r²SCAN+rVV10": 0.71, "HSE06-D3(BJ)": 0.8, "rev-vdW-DF2": 0.65, "RPBE": 0.28, "ωB97M-V": 0.83}, {"member": "MnCl₂(10-14)", "note": "[Mn's share of the crystal] + 2 SMe₂ → MnCl₂(SMe₂)₂. It doesn't depend on the face.", "r²SCAN+rVV10": 0.39, "HSE06-D3(BJ)": 0.58, "rev-vdW-DF2": 0.19, "RPBE": -0.2, "ωB97M-V": 0.64}, {"member": "NiCl₂(10-14)", "note": "[Ni's share of the crystal] + 2 SMe₂ → NiCl₂(SMe₂)₂. In r²SCAN+rVV10 another spin of NiCl₂(SMe₂)₂ lies within 0.3 eV, which the other methods didn't calculate and may prefer. It doesn't depend on the face.", "r²SCAN+rVV10": 0.22, "HSE06-D3(BJ)": 0.36, "rev-vdW-DF2": 0.02, "RPBE": -0.38, "ωB97M-V": 0.51}, {"member": "δ-ZnCl₂(100)", "note": "[Zn's share of the crystal] + 2 SMe₂ → ZnCl₂(SMe₂)₂. It doesn't depend on the face.", "r²SCAN+rVV10": -0.18, "HSE06-D3(BJ)": -0.05, "rev-vdW-DF2": -0.19, "RPBE": -0.36, "ωB97M-V": -0.03}], "agreement": {"margin": 0.03, "all methods but RPBE": {"on_each_member's_sign": {"agree": 3, "disagree": 1, "too_close_to_tell": 3}, "on_each_pair's_order": {"agree": 19, "disagree": 0, "too_close_to_tell": 2}}, "all methods": {"on_each_member's_sign": {"agree": 2, "disagree": 3, "too_close_to_tell": 2}, "on_each_pair's_order": {"agree": 17, "disagree": 1, "too_close_to_tell": 3}}, "HSE06-D3(BJ) against r²SCAN+rVV10": {"on_each_member's_sign": {"agree": 5, "disagree": 1, "too_close_to_tell": 1}, "on_each_pair's_order": {"agree": 20, "disagree": 0, "too_close_to_tell": 1}, "mean_difference": 0.174, "mean_absolute_difference_as_percent_of_the_mean_size": 36.3, "mean_absolute_difference_in_changes_between_members_as_percent_of_their_mean_size": 13.0}, "rev-vdW-DF2 against r²SCAN+rVV10": {"on_each_member's_sign": {"agree": 6, "disagree": 0, "too_close_to_tell": 1}, "on_each_pair's_order": {"agree": 20, "disagree": 0, "too_close_to_tell": 1}, "mean_difference": -0.116, "mean_absolute_difference_as_percent_of_the_mean_size": 24.1, "mean_absolute_difference_in_changes_between_members_as_percent_of_their_mean_size": 13.0}, "ωB97M-V against r²SCAN+rVV10": {"on_each_member's_sign": {"agree": 4, "disagree": 1, "too_close_to_tell": 1}, "on_each_pair's_order": {"agree": 15, "disagree": 0}, "mean_difference": 0.222, "mean_absolute_difference_as_percent_of_the_mean_size": 42.8, "mean_absolute_difference_in_changes_between_members_as_percent_of_their_mean_size": 11.7}, "RPBE against r²SCAN+rVV10": {"on_each_member's_sign": {"agree": 5, "disagree": 2}, "on_each_pair's_order": {"agree": 18, "disagree": 1, "too_close_to_tell": 2}, "mean_difference": -0.526, "mean_absolute_difference_as_percent_of_the_mean_size": 109.5, "mean_absolute_difference_in_changes_between_members_as_percent_of_their_mean_size": 52.2}}}]}